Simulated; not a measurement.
{"material": "P-3m1 MgBe₂N₂(10-11) on Fm-3m CrN(100)", "family": "junctions of semiconductors and insulators", "design": {"substrate": "CrN", "film": "MgBe2N2", "fit": 1}, "method": "One abrupt interface between two stoichiometric slabs in vacuum, at 0 K, with the film strained to the substrate. Indices are on the axes of each space group's standard setting. Each crystal was relaxed beforehand in r²SCAN+rVV10 in VASP. The learned potential PET-MAD ranked its faces and endings, and with D3 chose the arrangement, and but for magnetic metals and some other magnets set the film's thinning and inner displacements and each slab's far face, which DFT holds as they are. r²SCAN+rVV10 in our DFT code (PAW, 480 eV, dipole correction) relaxed up to 6 Å on each side of the interface, and the same atoms of each slab alone, for up to three pairs of endings. The values are those of the pair with the highest work of separation less the cost of its two cuts, which is the potential's less what the bare slabs gain in DFT. Band edges are those of the unstrained bulk crystals in HSE06, plus any spin–orbit shift from r²SCAN in VASP, lined up by the atoms' potentials in each slab's middle, and followed to the interface along any field there.", "check_against_measurements": {"summary": "The valence offsets were compared with published measurements on 103 pairs, whatever face was measured, and the conduction offsets on 40, many of them derived from measured gaps. They were 0.91 and 0.93 eV off (root mean square). Half of the valence offsets were within 0.38 eV, but 19 missed by over 1 eV, and the worst by 3.9 eV. Sorted afterwards, those with a face that is said to be made neutral by a partly filled plane, or with a warning of a field, did no better than predicting no change, and those with a gap of over 6 eV were about 1.2 eV off. The work and the dipole are unchecked. About a fifth of the library was added after this comparison: most of its magnets, ordered alloys and semimetals, every crystal of over 24 atoms, and those with Pr, Nd or a noble gas.", "properties": {"valence offset": {"bar": "missed, with a mean error in a change of 0.92 eV, against a bar of 0.35 and 1.76 for predicting no change", "least_change_taken_as_resolved": "0.95 eV"}, "conduction offset": {"bar": "missed, with a mean error in a change of 0.70 eV, against a bar of 0.35 and 1.42 for predicting no change", "least_change_taken_as_resolved": "0.95 eV"}}}, "known_limit": "Our DFT code often warns that a k-mesh, which is shifted off Γ, lacks the crystal's symmetry. For 107 bulk crystals with that warning, the HSE06 gaps were within 0.1 eV of VASP's. Its effect on the slabs is untested.", "warnings": ["Real CrN has another antiferromagnetic order than this one.", "HSE06 can miss a magnet's gap by over 1 eV. It makes those of iron(III)'s and chromium(III)'s oxides too wide, and those of manganese(II)'s compounds too narrow.", "Nothing tests how far the two crystals would react in time, or whether this interface could be grown. Other faces, endings or oxygen contents can give very different values."], "substrate": {"formula": "CrN", "space_group": "Fm-3m", "lattice_lengths_A": [4.15, 4.15, 4.15], "face": "(100)", "cells_in_the_ending": 1, "outer_planes_before_relaxing": "Cr₂N₂, Cr₂N₂ at 2.1 Å", "on_the_relaxed_bare_face": "each element's outermost atom lies at a depth of 0.0 Å for N and 0.1 Å for Cr", "space_group_note": "The group is that without the spins. The cell was relaxed in a magnetic order of lower symmetry.", "hse06_gap_eV": 1.62, "r2scan_rvv10_gap_without_spin_orbit_coupling_eV": 0.29, "spin_orbit_coupling_included": false, "bare_ionisation_energy_eV": 4.93, "bare_electron_affinity_eV": 3.31}, "film": {"formula": "MgBe2N2", "space_group": "P-3m1", "lattice_lengths_A": [2.937, 2.937, 5.053], "face": "(10-11)", "cells_in_the_ending": 1, "outer_planes_before_relaxing": "Be, MgN₂ at 0.7 Å, Be at 1.3 Å, Be at 2.3 Å", "on_the_relaxed_bare_face": "each element's outermost atom lies at a depth of 0.0 Å for Be, 0.3 Å for N and 0.4 Å for Mg", "note": "The lattice lengths are the unstrained crystal's, and the bare levels the strained film's.", "hse06_gap_eV": 5.43, "r2scan_rvv10_gap_without_spin_orbit_coupling_eV": 4.77, "spin_orbit_coupling_included": false, "bare_ionisation_energy_eV": 4.91, "bare_electron_affinity_eV": -0.51}, "fit": "2 cells of MgBe₂N₂(10-11) on 2 of CrN(100), with [1-210] along [011], in 34.4 Å² and 158 atoms; the film is strained by +1.9% and +1.6% in the plane and −0.6% along its normal", "values": {"valence_offset_eV": -0.92, "conduction_offset_eV": 2.89, "work_of_separation_J_per_m2": 2.22, "shortest_distance_across_A": 1.74, "interface_dipole_eV": -0.94, "alignment": "straddling (type I), with the lower conduction edge in CrN and the higher valence edge in CrN"}, "standard_errors": {}, "definitions": {"valence_offset_eV": "The film's valence edge less the substrate's.", "conduction_offset_eV": "The film's conduction edge less the substrate's.", "work_of_separation_J_per_m2": "The energy to part the interface into two relaxed slabs, with the film still strained.", "shortest_distance_across_A": "The shortest distance between an atom of the substrate and one of the film.", "interface_dipole_eV": "How far joining raises the film's levels against the substrate's, from where a common vacuum level puts them."}, "search": ["the learned potential PET-MAD, with D3's dispersion, relaxed 32 placings, and has a work of separation of 1.95 J/m² for this one", "CrN ends, before relaxing and in one cell of its face, in Cr₂N₂, Cr₂N₂ at 2.1 Å", "MgBe₂N₂ ends, before relaxing and in one cell of its face, in Be, MgN₂ at 0.7 Å, Be at 1.3 Å, Be at 2.3 Å", "the potential has no spin, and was given Al in place of Cr", "in the search, magnetic CrN kept its bulk's structure throughout"], "other_endings": [], "bonding": "shortest distance across 1.74 Å (Be–N, the film's atom first); contacts within 1.17 times their covalent radii and 0.7 Å of both atoms' shortest: Be–N 5.8 per nm² at 1.74 Å, N–Cr 11.6 per nm² at 2.20–2.43 Å, Mg–N 5.8 per nm² at 2.20 Å, Be–Cr 5.8 per nm² at 2.41 Å, Mg–Cr 11.6 per nm² at 2.84 Å", "magnetism": ["bulk CrN is antiferromagnetic, with 2.8 µB on Cr, which came lowest from 3 collinear starts in VASP's r²SCAN before it was relaxed, by 23 meV for each magnetic atom; longer and non-collinear orders weren't tried, and the real crystal's may differ", "in our DFT code's spheres, which differ from VASP's, its magnetic atoms nearest the interface have 2.2 to 2.3 µB on Cr, against 2.3 µB on Cr at the bare face; inside the slab they have 2.4 µB on Cr", "CrN's cells are counted as magnetic ones, and its slab's moments needn't cancel", "with spins started as in the bulk, the joined cell has 0.0 µB, and its parts 0.0"], "moments_of_the_structures_atoms_bohr_magnetons": [2.42, -0.0, -2.42, 0.0, 2.35, 0.04, -2.35, -0.04, 2.37, -0.0, -2.37, 0.0, 2.36, -0.0, -2.36, 0.0, 2.37, 0.0, -2.37, -0.0, 2.37, 0.0, -2.37, -0.0, 2.37, 0.0, -2.37, -0.0, 2.35, 0.0, -2.36, -0.0, 2.35, -0.0, -2.36, -0.0, 2.32, -0.01, -2.32, 0.0, 2.3, 0.0, -2.25, -0.02, 2.42, -0.0, -2.42, 0.0, 2.35, 0.04, -2.35, -0.04, 2.37, -0.0, -2.37, 0.0, 2.36, -0.0, -2.36, 0.0, 2.37, 0.0, -2.37, -0.0, 2.37, 0.0, -2.37, -0.0, 2.37, 0.0, -2.37, -0.0, 2.35, 0.0, -2.36, -0.0, 2.35, -0.0, -2.36, -0.0, 2.32, -0.01, -2.32, 0.0, 2.3, 0.0, -2.25, -0.02, -0.0, 0.0, -0.0, 0.0, 0.0, -0.0, 0.0, 0.0, 0.0, 0.0, -0.0, 0.0, 0.0, 0.0, -0.0, -0.0, 0.0, -0.0, -0.0, -0.0, -0.0, -0.0, 0.0, 0.0, -0.0, -0.0, -0.0, -0.0, -0.0, 0.0, 0.0, -0.02, -0.0, 0.0, 0.0, -0.0, 0.0, -0.0, 0.0, 0.0, -0.0, 0.0, 0.0, 0.0, 0.0, -0.0, 0.0, -0.0, 0.0, -0.0, -0.0, 0.0, -0.0, -0.0, -0.0, -0.0, -0.0, 0.0, 0.0, -0.0, -0.0, -0.0, -0.0, -0.0, 0.0, 0.0, -0.02, -0.0, 0.0, 0.0], "structure": {"cell_A": [[2.985, 0.0, 0.0], [0.0, 11.531, 0.0], [0.0, 0.0, 50.4]], "symbols": "Cr N Cr N Cr N Cr N Cr N Cr N Cr N Cr N Cr N Cr N Cr N Cr N Cr N Cr N Cr N Cr N Cr N Cr N Cr N Cr N Cr N Cr N Cr N Cr N Cr N Cr N Cr N Cr N Cr N Cr N Cr N Cr N Cr N Cr N Cr N Cr N Cr N Cr N Cr N Cr N Cr N Cr N Cr N Cr N Be N Mg N Be Be N Mg N Be Be N Mg N Be Be N Mg N Be Be N Mg N Be Be N Mg N Be Be N Mg N Be Be N Mg N Be Be N Mg N Be Be N Mg N Be Be N Mg N Be Be N Mg N Be Be N Mg N Be Be N Mg N Be", "substrate_atoms": 88, "positions_from_the_learned_potential_A": [[2.99, 1.84, 6.72], [1.49, 3.28, 6.72], [2.99, 4.72, 6.72], [1.49, 0.4, 6.72], [1.49, 3.38, 8.8], [2.99, 4.83, 8.8], [1.49, 0.5, 8.8], [2.99, 1.94, 8.8], [2.99, 4.93, 10.87], [1.49, 0.61, 10.87], [2.99, 2.05, 10.87], [1.49, 3.49, 10.87], [1.49, 0.71, 12.94], [2.99, 2.15, 12.94], [1.49, 3.59, 12.94], [2.99, 5.03, 12.94], [2.99, 2.26, 15.01], [1.49, 3.7, 15.01], [2.99, 5.14, 15.01], [1.49, 0.82, 15.01], [1.49, 3.8, 17.09], [2.99, 5.24, 17.09], [1.49, 0.92, 17.09], [2.99, 2.36, 17.09], [2.99, 5.35, 19.16], [1.49, 1.02, 19.16], [2.99, 2.47, 19.16], [1.49, 3.91, 19.16], [1.49, 1.13, 21.23], [2.99, 2.57, 21.23], [1.49, 4.01, 21.23], [2.99, 5.45, 21.23], [2.99, 2.67, 23.3], [1.49, 4.12, 23.3], [2.99, 5.56, 23.3], [1.49, 1.23, 23.3], [1.49, 4.22, 25.38], [2.99, 5.66, 25.38], [1.49, 1.34, 25.38], [2.99, 2.78, 25.38], [0.0, 0.0, 27.45], [1.49, 1.44, 27.45], [0.0, 2.88, 27.45], [1.49, 4.32, 27.45], [2.99, 7.6, 6.72], [1.49, 9.05, 6.72], [2.99, 10.49, 6.72], [1.49, 6.16, 6.72], [1.49, 9.15, 8.8], [2.99, 10.59, 8.8], [1.49, 6.27, 8.8], [2.99, 7.71, 8.8], [2.99, 10.7, 10.87], [1.49, 6.37, 10.87], [2.99, 7.81, 10.87], [1.49, 9.25, 10.87], [1.49, 6.48, 12.94], [2.99, 7.92, 12.94], [1.49, 9.36, 12.94], [2.99, 10.8, 12.94], [2.99, 8.02, 15.01], [1.49, 9.46, 15.01], [2.99, 10.9, 15.01], [1.49, 6.58, 15.01], [1.49, 9.57, 17.09], [2.99, 11.01, 17.09], [1.49, 6.68, 17.09], [2.99, 8.13, 17.09], [2.99, 11.11, 19.16], [1.49, 6.79, 19.16], [2.99, 8.23, 19.16], [1.49, 9.67, 19.16], [1.49, 6.89, 21.23], [2.99, 8.34, 21.23], [1.49, 9.78, 21.23], [2.99, 11.22, 21.23], [2.99, 8.44, 23.3], [1.49, 9.88, 23.3], [2.99, 11.32, 23.3], [1.49, 7.0, 23.3], [1.49, 9.99, 25.38], [2.99, 11.43, 25.38], [1.49, 7.1, 25.38], [2.99, 8.54, 25.38], [0.0, 5.77, 27.45], [1.49, 7.21, 27.45], [0.0, 8.65, 27.45], [1.49, 10.09, 27.45], [0.74, 7.96, 43.68], [2.24, 7.18, 43.4], [0.75, 5.44, 43.31], [0.74, 9.56, 43.08], [2.24, 8.82, 42.55], [2.24, 6.82, 41.66], [0.75, 6.01, 41.14], [2.24, 4.34, 40.99], [2.24, 8.42, 40.83], [0.75, 7.61, 40.32], [0.75, 5.66, 39.42], [2.24, 4.84, 38.88], [2.24, 8.93, 38.75], [0.75, 7.25, 38.61], [2.24, 6.43, 38.07], [2.24, 4.49, 37.16], [2.24, 9.44, 36.63], [0.75, 7.76, 36.49], [2.24, 6.09, 36.35], [0.75, 5.27, 35.81], [2.24, 9.09, 34.9], [0.75, 8.28, 34.37], [2.24, 6.6, 34.23], [0.75, 4.92, 34.09], [0.75, 9.87, 33.56], [0.85, 7.93, 32.66], [2.33, 7.11, 32.14], [0.77, 5.42, 31.99], [0.87, 9.51, 31.85], [2.43, 8.71, 31.31], [2.45, 6.73, 30.46], [0.81, 5.94, 29.92], [1.06, 9.99, 29.65], [2.58, 8.34, 29.59], [1.12, 7.43, 29.13], [2.24, 2.19, 43.68], [0.74, 1.42, 43.4], [2.24, 11.21, 43.31], [2.24, 3.79, 43.08], [0.75, 3.06, 42.55], [0.75, 1.06, 41.66], [2.24, 0.25, 41.14], [0.75, 10.1, 40.99], [0.75, 2.66, 40.83], [2.24, 1.84, 40.32], [2.24, 11.43, 39.42], [0.75, 10.61, 38.88], [0.75, 3.16, 38.75], [2.24, 1.49, 38.61], [0.75, 0.67, 38.07], [0.75, 10.26, 37.16], [0.75, 3.68, 36.63], [2.24, 2.0, 36.49], [0.75, 0.32, 36.35], [2.24, 11.03, 35.81], [0.75, 3.33, 34.9], [2.24, 2.51, 34.37], [0.75, 0.83, 34.23], [2.24, 10.69, 34.09], [2.24, 4.1, 33.56], [2.14, 2.16, 32.66], [0.65, 1.35, 32.14], [2.21, 11.18, 31.99], [2.12, 3.74, 31.85], [0.56, 2.94, 31.31], [0.54, 0.96, 30.46], [2.17, 0.18, 29.92], [1.92, 4.22, 29.65], [0.4, 2.58, 29.59], [1.87, 1.66, 29.13]], "relaxed_positions_A": [[2.99, 1.84, 6.72], [1.49, 3.28, 6.72], [2.99, 4.72, 6.72], [1.49, 0.4, 6.72], [1.49, 3.38, 8.8], [2.99, 4.83, 8.8], [1.49, 0.5, 8.8], [2.99, 1.94, 8.8], [2.99, 4.93, 10.87], [1.49, 0.61, 10.87], [2.99, 2.05, 10.87], [1.49, 3.49, 10.87], [1.49, 0.71, 12.94], [2.99, 2.15, 12.94], [1.49, 3.59, 12.94], [2.99, 5.03, 12.94], [2.99, 2.26, 15.01], [1.49, 3.7, 15.01], [2.99, 5.14, 15.01], [1.49, 0.82, 15.01], [1.49, 3.8, 17.09], [2.99, 5.24, 17.09], [1.49, 0.92, 17.09], [2.99, 2.36, 17.09], [2.99, 5.35, 19.16], [1.49, 1.02, 19.16], [2.99, 2.47, 19.16], [1.49, 3.91, 19.16], [1.49, 1.13, 21.23], [2.99, 2.57, 21.23], [1.49, 4.01, 21.23], [2.99, 5.45, 21.23], [3.01, 2.68, 23.3], [1.51, 4.12, 23.29], [2.99, 5.55, 23.3], [1.5, 1.23, 23.29], [1.56, 4.22, 25.37], [3.0, 5.66, 25.4], [1.54, 1.35, 25.36], [3.04, 2.79, 25.36], [-0.14, -0.04, 27.45], [1.59, 1.47, 27.38], [0.23, 2.9, 27.4], [1.65, 4.33, 27.43], [2.99, 7.6, 6.72], [1.49, 9.05, 6.72], [2.99, 10.49, 6.72], [1.49, 6.16, 6.72], [1.49, 9.15, 8.8], [2.99, 10.59, 8.8], [1.49, 6.27, 8.8], [2.99, 7.71, 8.8], [2.99, 10.7, 10.87], [1.49, 6.37, 10.87], [2.99, 7.81, 10.87], [1.49, 9.25, 10.87], [1.49, 6.48, 12.94], [2.99, 7.92, 12.94], [1.49, 9.36, 12.94], [2.99, 10.8, 12.94], [2.99, 8.02, 15.01], [1.49, 9.46, 15.01], [2.99, 10.9, 15.01], [1.49, 6.58, 15.01], [1.49, 9.57, 17.09], [2.99, 11.01, 17.09], [1.49, 6.68, 17.09], [2.99, 8.13, 17.09], [2.99, 11.11, 19.16], [1.49, 6.79, 19.16], [2.99, 8.23, 19.16], [1.49, 9.67, 19.16], [1.49, 6.89, 21.23], [2.99, 8.34, 21.23], [1.49, 9.78, 21.23], [2.99, 11.22, 21.23], [2.96, 8.44, 23.3], [1.48, 9.88, 23.29], [2.98, 11.32, 23.3], [1.49, 7.0, 23.29], [1.42, 9.99, 25.37], [2.97, 11.43, 25.4], [1.45, 7.11, 25.36], [2.93, 8.55, 25.36], [0.14, 5.72, 27.45], [1.39, 7.24, 27.38], [-0.23, 8.67, 27.4], [1.33, 10.1, 27.43], [0.74, 7.94, 43.62], [2.24, 7.17, 43.34], [0.75, 5.43, 43.25], [0.74, 9.54, 43.03], [2.24, 8.81, 42.49], [2.24, 6.81, 41.61], [0.75, 6.0, 41.08], [2.24, 4.32, 40.93], [2.24, 8.41, 40.78], [0.75, 7.59, 40.26], [0.75, 5.64, 39.36], [2.24, 4.83, 38.83], [2.24, 8.91, 38.69], [0.75, 7.24, 38.55], [2.24, 6.42, 38.02], [2.24, 4.48, 37.11], [2.24, 9.43, 36.57], [0.75, 7.75, 36.44], [2.24, 6.07, 36.29], [0.75, 5.25, 35.76], [2.24, 9.08, 34.85], [0.75, 8.26, 34.32], [2.24, 6.58, 34.18], [0.75, 4.9, 34.04], [0.75, 9.85, 33.5], [0.81, 7.91, 32.59], [2.3, 7.09, 32.06], [0.76, 5.4, 31.92], [0.83, 9.5, 31.79], [2.36, 8.7, 31.26], [2.39, 6.72, 30.36], [0.75, 5.91, 29.79], [0.97, 10.0, 29.6], [2.48, 8.32, 29.55], [1.02, 7.46, 29.06], [2.23, 2.18, 43.62], [0.74, 1.4, 43.34], [2.24, 11.19, 43.25], [2.24, 3.78, 43.03], [0.74, 3.04, 42.49], [0.74, 1.04, 41.61], [2.24, 0.23, 41.08], [0.75, 10.09, 40.93], [0.74, 2.64, 40.78], [2.24, 1.83, 40.26], [2.24, 11.41, 39.36], [0.75, 10.59, 38.83], [0.75, 3.15, 38.69], [2.24, 1.47, 38.55], [0.75, 0.65, 38.02], [0.75, 10.24, 37.11], [0.75, 3.66, 36.57], [2.24, 1.98, 36.44], [0.75, 0.3, 36.29], [2.24, 11.02, 35.76], [0.75, 3.31, 34.85], [2.24, 2.5, 34.32], [0.75, 0.82, 34.18], [2.24, 10.67, 34.04], [2.24, 4.09, 33.5], [2.17, 2.14, 32.59], [0.69, 1.32, 32.06], [2.23, 11.17, 31.92], [2.16, 3.74, 31.79], [0.62, 2.94, 31.26], [0.6, 0.96, 30.36], [2.24, 0.14, 29.79], [2.02, 4.23, 29.6], [0.51, 2.56, 29.55], [1.97, 1.69, 29.06]], "largest_force_eV_per_A": 0.074}, "run_times": ["structure search with the learned potential PET-MAD and D3 (158 atoms): 275 s on 16 vCPUs (AMD EPYC).", "r²SCAN+rVV10 potentials and edges of a bulk crystal in our DFT code, 2 runs (4 to 5 atoms): 4 to 5 s each on 16 vCPUs (AMD EPYC).", "HSE06 band edges of a bulk crystal in our DFT code, 2 runs (4 to 5 atoms): 5 to 26 s each on 16 vCPUs (AMD EPYC, Intel Xeon).", "r²SCAN+rVV10 relaxation of a slab in our DFT code, 3 runs (70 to 158 atoms): 74 to 1,559 s each on 16 vCPUs (AMD EPYC, Intel Xeon).", "r²SCAN+rVV10 single point of a slab in our DFT code, 3 runs (70 to 158 atoms): 20 to 461 s each on 16 vCPUs (AMD EPYC)."]}